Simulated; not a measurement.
{"series": "Fe clusters on bare GaAs(110)", "what_changes": "the number of atoms", "about": "These values are gathered from the members' own records, and the series may have further members that aren't given here. A pair of members is compared in the methods that have both. The methods disagree on it if two put it in opposite orders, each by more than any stated margin, and it's otherwise too close to tell if one is within that margin. Signs are counted likewise. A percentage is null where the mean size is within the margin. Agreement between methods doesn't show that they're right.", "quantities": [{"quantity": "heaped less flat, for the whole cluster (positive if flat is lower), in eV", "methods_and_checks": ["Slab DFT in our DFT code, on the lowest flat and heaped clusters that a search with learned potentials and DFT found. Each semilocal method relaxed those, and any hybrid's or VASP's values are single points. A positive binding is a gain. One that breaks or much stretches a bond of the slab counts as reacted, and is used only where no other was found, or where most clusters react. A cluster is heaped if an atom sits on top of others, or stands over 1.2 Å above one and clearly further from the slab, so an upright one counts. Any other is called flat, and can be tilted, puckered or even three-dimensional. Either may be a saddle. This method missed our own marks against measurements. In r²SCAN+rVV10, dimers' binding on metals had a median error of 47% (0.09 eV; always guessing the measured median gives 34%), too strong in 6 of 14, with the right sign in 10 of 11 changes over 0.1 eV. Lone atoms' binding, nearly all on metals, had a median error of 26% (0.53 eV; always guessing the measured median gives 15%), too strong in 21 of 26, with the right sign in 48 of 62 changes over 0.1 eV. Whether the flat cluster of six is the lower gave the observed wetting in 50 of 59 pairs, and wrongly said 'wets' in 9 and 'does not wet' in 0, while guessing that metals alone are wetted gets 50. No nitride, silica or passivated face was among these. The search can miss a form's lowest cluster, and the slab, its mesh or a sheet's cell can be too small. A search of twice the effort from another seed, on 25 random pairs whose surface mostly stays intact, ended over 0.1 eV lower for 8 of 129 structures and as much higher for 1 (by at most 1.2 eV, or 11% of that one's binding against free atoms). It found 6 forms that the first hadn't, and missed 3. With a denser mesh (and a metal one layer thicker) or a wider sheet, the binding per atom of 12 clusters of four against free atoms moved by at most 0.09 eV (2%). Heaped less flat moved by at most 0.11 eV (10% of its mean size), but for one case whose new search missed the lowest heap, by 2.0 eV."], "members": [{"member": "2 atoms", "note": "Its flat form's atoms differ in height by 1.5 Å, so that form isn't a level layer. A reacted structure lies 0.6 eV lower in r²SCAN+rVV10. Its own record lists doubts.", "r²SCAN+rVV10": 0.21, "rev-vdW-DF2": 0.14, "HSE06+D3(BJ)": -0.37}, {"member": "3 atoms", "note": "A reacted structure lies 0.9 eV lower in r²SCAN+rVV10. Its own record lists doubts.", "r²SCAN+rVV10": -0.45, "PBEsol": 1.17, "rev-vdW-DF2": -0.32}, {"member": "5 atoms", "note": "Its flat form's atoms differ in height by 1.5 Å, so that form isn't a level layer. A reacted structure lies 1.9 eV lower in r²SCAN+rVV10. Its own record lists doubts.", "r²SCAN+rVV10": -0.24, "rev-vdW-DF2": -0.49}, {"member": "6 atoms", "note": "Its flat form's atoms differ in height by 1.5 Å, so that form isn't a level layer. Its heaped form reaches 1.0 Å deeper than the flat one, into the surface or a hollow of it, and so isn't a mound on top. A reacted structure lies 2.1 eV lower in r²SCAN+rVV10. Its own record lists doubts.", "r²SCAN+rVV10": -1.23, "rev-vdW-DF2": -1.54, "HSE06+D3(BJ)": -0.24}], "agreement": {"margin": 0.05, "all methods": {"on_each_member's_sign": {"agree": 2, "disagree": 2}, "on_each_pair's_order": {"agree": 4, "disagree": 2}}, "rev-vdW-DF2 against r²SCAN+rVV10": {"on_each_member's_sign": {"agree": 4, "disagree": 0}, "on_each_pair's_order": {"agree": 5, "disagree": 1}, "mean_difference": -0.125, "mean_absolute_difference_as_percent_of_the_mean_size": 35.7, "mean_absolute_difference_in_changes_between_members_as_percent_of_their_mean_size": 33.1}, "HSE06+D3(BJ) against r²SCAN+rVV10": {"on_each_member's_sign": {"agree": 1, "disagree": 1}, "on_each_pair's_order": {"agree": 0, "disagree": 1}, "mean_difference": 0.205, "mean_absolute_difference_as_percent_of_the_mean_size": 109.0, "mean_absolute_difference_in_changes_between_members_as_percent_of_their_mean_size": 109.0}}}, {"quantity": "binding of the last atom, against a lone adatom, in eV", "methods_and_checks": ["Slab DFT in our DFT code, on the lowest flat and heaped clusters that a search with learned potentials and DFT found. Each semilocal method relaxed those, and any hybrid's or VASP's values are single points. A positive binding is a gain. One that breaks or much stretches a bond of the slab counts as reacted, and is used only where no other was found, or where most clusters react. A cluster is heaped if an atom sits on top of others, or stands over 1.2 Å above one and clearly further from the slab, so an upright one counts. Any other is called flat, and can be tilted, puckered or even three-dimensional. Either may be a saddle. This method missed our own marks against measurements. In r²SCAN+rVV10, dimers' binding on metals had a median error of 47% (0.09 eV; always guessing the measured median gives 34%), too strong in 6 of 14, with the right sign in 10 of 11 changes over 0.1 eV. Lone atoms' binding, nearly all on metals, had a median error of 26% (0.53 eV; always guessing the measured median gives 15%), too strong in 21 of 26, with the right sign in 48 of 62 changes over 0.1 eV. Whether the flat cluster of six is the lower gave the observed wetting in 50 of 59 pairs, and wrongly said 'wets' in 9 and 'does not wet' in 0, while guessing that metals alone are wetted gets 50. No nitride, silica or passivated face was among these. The search can miss a form's lowest cluster, and the slab, its mesh or a sheet's cell can be too small. A search of twice the effort from another seed, on 25 random pairs whose surface mostly stays intact, ended over 0.1 eV lower for 8 of 129 structures and as much higher for 1 (by at most 1.2 eV, or 11% of that one's binding against free atoms). It found 6 forms that the first hadn't, and missed 3. With a denser mesh (and a metal one layer thicker) or a wider sheet, the binding per atom of 12 clusters of four against free atoms moved by at most 0.09 eV (2%). Heaped less flat moved by at most 0.11 eV (10% of its mean size), but for one case whose new search missed the lowest heap, by 2.0 eV."], "members": [{"member": "2 atoms", "note": "Its flat form's atoms differ in height by 1.5 Å, so that form isn't a level layer. A reacted structure lies 0.6 eV lower in r²SCAN+rVV10. Its own record lists doubts.", "r²SCAN+rVV10": 0.4, "HSE06+D3(BJ)": 0.49}, {"member": "3 atoms", "note": "A reacted structure lies 0.9 eV lower in r²SCAN+rVV10. Its own record lists doubts.", "r²SCAN+rVV10": 0.82}, {"member": "4 atoms", "note": "Its flat form's atoms differ in height by 1.4 Å, so that form isn't a level layer. A reacted structure lies 0.5 eV lower in r²SCAN+rVV10. Its own record lists doubts.", "r²SCAN+rVV10": 1.22}, {"member": "5 atoms", "note": "Its flat form's atoms differ in height by 1.5 Å, so that form isn't a level layer. A reacted structure lies 1.9 eV lower in r²SCAN+rVV10. Its own record lists doubts.", "r²SCAN+rVV10": 0.13}, {"member": "6 atoms", "note": "Its flat form's atoms differ in height by 1.5 Å, so that form isn't a level layer. Its heaped form reaches 1.0 Å deeper than the flat one, into the surface or a hollow of it, and so isn't a mound on top. A reacted structure lies 2.1 eV lower in r²SCAN+rVV10. Its own record lists doubts.", "r²SCAN+rVV10": 1.06}]}, {"quantity": "energy per atom over the bulk metal, in eV", "methods_and_checks": ["Slab DFT in our DFT code, on the lowest flat and heaped clusters that a search with learned potentials and DFT found. Each semilocal method relaxed those, and any hybrid's or VASP's values are single points. A positive binding is a gain. One that breaks or much stretches a bond of the slab counts as reacted, and is used only where no other was found, or where most clusters react. A cluster is heaped if an atom sits on top of others, or stands over 1.2 Å above one and clearly further from the slab, so an upright one counts. Any other is called flat, and can be tilted, puckered or even three-dimensional. Either may be a saddle. This method missed our own marks against measurements. In r²SCAN+rVV10, dimers' binding on metals had a median error of 47% (0.09 eV; always guessing the measured median gives 34%), too strong in 6 of 14, with the right sign in 10 of 11 changes over 0.1 eV. Lone atoms' binding, nearly all on metals, had a median error of 26% (0.53 eV; always guessing the measured median gives 15%), too strong in 21 of 26, with the right sign in 48 of 62 changes over 0.1 eV. Whether the flat cluster of six is the lower gave the observed wetting in 50 of 59 pairs, and wrongly said 'wets' in 9 and 'does not wet' in 0, while guessing that metals alone are wetted gets 50. No nitride, silica or passivated face was among these. The search can miss a form's lowest cluster, and the slab, its mesh or a sheet's cell can be too small. A search of twice the effort from another seed, on 25 random pairs whose surface mostly stays intact, ended over 0.1 eV lower for 8 of 129 structures and as much higher for 1 (by at most 1.2 eV, or 11% of that one's binding against free atoms). It found 6 forms that the first hadn't, and missed 3. With a denser mesh (and a metal one layer thicker) or a wider sheet, the binding per atom of 12 clusters of four against free atoms moved by at most 0.09 eV (2%). Heaped less flat moved by at most 0.11 eV (10% of its mean size), but for one case whose new search missed the lowest heap, by 2.0 eV."], "members": [{"member": "2 atoms", "note": "Its flat form's atoms differ in height by 1.5 Å, so that form isn't a level layer. A reacted structure lies 0.6 eV lower in r²SCAN+rVV10. Its own record lists doubts.", "r²SCAN+rVV10": 1.89, "PBEsol": 1.66, "rev-vdW-DF2": 1.75}, {"member": "3 atoms", "note": "A reacted structure lies 0.9 eV lower in r²SCAN+rVV10. Its own record lists doubts.", "r²SCAN+rVV10": 1.68, "PBEsol": 1.34, "rev-vdW-DF2": 1.67}, {"member": "4 atoms", "note": "Its flat form's atoms differ in height by 1.4 Å, so that form isn't a level layer. A reacted structure lies 0.5 eV lower in r²SCAN+rVV10. Its own record lists doubts.", "r²SCAN+rVV10": 1.48, "rev-vdW-DF2": 1.47}, {"member": "5 atoms", "note": "Its flat form's atoms differ in height by 1.5 Å, so that form isn't a level layer. A reacted structure lies 1.9 eV lower in r²SCAN+rVV10. Its own record lists doubts.", "r²SCAN+rVV10": 1.57, "PBEsol": 1.6, "rev-vdW-DF2": 1.55}, {"member": "6 atoms", "note": "Its flat form's atoms differ in height by 1.5 Å, so that form isn't a level layer. Its heaped form reaches 1.0 Å deeper than the flat one, into the surface or a hollow of it, and so isn't a mound on top. A reacted structure lies 2.1 eV lower in r²SCAN+rVV10. Its own record lists doubts.", "r²SCAN+rVV10": 1.48, "PBEsol": 1.54, "rev-vdW-DF2": 1.47}], "agreement": {"margin": 0.04, "all methods": {"on_each_member's_sign": {"agree": 5, "disagree": 0}, "on_each_pair's_order": {"agree": 7, "disagree": 2, "too_close_to_tell": 1}}, "rev-vdW-DF2 against r²SCAN+rVV10": {"on_each_member's_sign": {"agree": 5, "disagree": 0}, "on_each_pair's_order": {"agree": 9, "disagree": 0, "too_close_to_tell": 1}, "mean_difference": -0.038, "mean_absolute_difference_as_percent_of_the_mean_size": 2.3, "mean_absolute_difference_in_changes_between_members_as_percent_of_their_mean_size": 26.5}, "PBEsol against r²SCAN+rVV10": {"on_each_member's_sign": {"agree": 4, "disagree": 0}, "on_each_pair's_order": {"agree": 4, "disagree": 2}, "mean_difference": -0.12, "mean_absolute_difference_as_percent_of_the_mean_size": 10.0, "mean_absolute_difference_in_changes_between_members_as_percent_of_their_mean_size": 109.0}}}]}